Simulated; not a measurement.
{"formula": "GaCr3Se5", "space_group": "C2/m", "property": "Bader charges", "method": {"name": "r²SCAN, with Bader's analysis of the density", "program": "our DFT code", "known_error": "In our tests on over 100 crystals, our DFT code's and VASP's mean charges of an element differed by 0.01 e in the median, and by about 0.3 e at most, in perchlorates, where our DFT code's match a calculation with all the electrons."}, "notes": ["Sites are numbered by element in the order of the structure's list, and are given only where an element's atoms differ by 0.05 e or more.", "A Bader charge is not an oxidation state: in a salt it's usually smaller, and in an alloy it also counts how the atoms share the space.", "Our own script averages the atoms' charges, and gives any maximum of the density on a bond between two like atoms of a non-metal or metalloid to those atoms.", "The remaining notes are on the crystal's structure and ground state.", "r²SCAN can choose the wrong magnetic order, or give one to a crystal that really has none."], "caution": "The crystal's structure or ground state is in some doubt; see the notes after the results.", "values": {"mean_charges_e": {"Ga": 0.62, "Cr": 1.25, "Se": -0.87}, "charges_of_unlike_sites_e": {"Se1": -0.95, "Se2": -0.81, "Se3": -0.84, "Se4": -0.91, "Se5": -0.87}, "mean_basin_volumes_Å3": {"Ga": 27.6, "Cr": 10.7, "Se": 27.7}}, "structure": {"cell": {"a": 20.248, "b": 3.657, "c": 12.726, "beta": 121.9}, "sites": [["Ga", "4i", 0.2152, 0, 0.2733], ["Cr", "2a", 0, 0, 0], ["Cr", "2c", 0, 0, 0.5], ["Cr", "4i", 0.3363, 0, 0.1131], ["Cr", "4i", 0.4823, 0, 0.7227], ["Se", "4i", 0.0748, 0, 0.8902], ["Se", "4i", 0.0941, 0, 0.4226], ["Se", "4i", 0.2477, 0, 0.8823], ["Se", "4i", 0.4163, 0, 0.8456], ["Se", "4i", 0.4228, 0, 0.3489]], "relaxed_in": "r²SCAN", "starting_structure": "a guess, made by putting other elements into another crystal's structure, and relaxing or resizing it with learned potentials"}, "ground_state": {"method": "r²SCAN", "program": "our DFT code", "energy_above_hull_meV_per_atom": 90, "magnetic_order": "ferromagnetic"}, "notes_on_the_results": {"notes": ["The remaining notes are on the crystal's structure and ground state.", "Calculated moments can open a gap as narrow as this crystal's in one that is really a metal, as r²SCAN's do in TaSe₂, though a real gap may also be wider."]}, "run_times": {"this_property": ["Our DFT code, r²SCAN single point with Bader charges (18 atoms, 120 k-points, spin-polarised): 62 s on 16 vCPUs (AMD EPYC)."]}}